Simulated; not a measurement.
{"series": "Local modes of S_O–H_i(-1) across hosts", "what_changes": "the host", "about": "These values are gathered from the members' own records, and the series may have further members that aren't given here. A pair of members is compared in the methods that have both. The methods disagree on it if two put it in opposite orders, each by more than any stated margin, and it's otherwise too close to tell if one is within that margin. Signs are counted likewise. A percentage is null where the mean size is within the margin. Agreement between methods doesn't show that they're right.", "quantities": [{"quantity": "the harmonic wavenumber of the highest local vibrational mode of the defect's light atoms and their neighbours, in cm⁻¹", "methods_and_checks": ["Plane-wave PAW DFT in VASP, by finite displacements, in cells of 64 to 224 sites. Each method relaxes the defect itself, on one fixed lattice. A mode counts as local only outside the host's phonon bands, so a defect with none may still vibrate faster than one whose mode lies in a gap between them. Another method's value is for the mode that is highest in r²SCAN, though it may not be that method's own highest. It's r²SCAN's value times their ratio, which may be from a smaller cell or fewer k-points. A small v is a vacancy. For modes of H, r²SCAN passed a check against 43 measured lines, mostly stretches, in Si, Ge, III–V and II–VI compounds and oxides. Taking the anharmonic fundamental where one is given, it was 3.3% off on average and 12% at worst, and its changes between defects in one host were 15% off, with the right sign in all 61 that were over 3%. Ten of those stretches have only a harmonic value, which was 5% too high on average. With the same anharmonic shifts, HSE06 was about 4% off (mostly too high), PBEsol 6% (mostly too low) and RPBE 3%."], "members": [{"member": "monoclinic HfO₂", "note": "In r²SCAN it lies 97% above the host's phonon bands. The light atom with the largest share is H (98%), which is nearest to Hf at 1.91 Å and Hf at 2.05 Å.", "r²SCAN": 1613.0, "HSE06": 1614.0, "PBEsol": 1580.0, "RPBE": 1628.0}, {"member": "α-quartz SiO₂", "note": "In r²SCAN it lies 82% above the host's phonon bands. The light atom with the largest share is H (97%), which is nearest to Si at 1.48 Å.", "r²SCAN": 2234.0, "HSE06": 2235.0, "PBEsol": 2124.0, "RPBE": 2187.0}], "agreement": {"margin": 10.0, "all methods": {"on_each_member's_sign": {"agree": 2, "disagree": 0}, "on_each_pair's_order": {"agree": 1, "disagree": 0}}, "HSE06 against r²SCAN": {"on_each_member's_sign": {"agree": 2, "disagree": 0}, "on_each_pair's_order": {"agree": 1, "disagree": 0}, "mean_difference": 1.0, "mean_absolute_difference_as_percent_of_the_mean_size": 0.1, "mean_absolute_difference_in_changes_between_members_as_percent_of_their_mean_size": 0.0}, "PBEsol against r²SCAN": {"on_each_member's_sign": {"agree": 2, "disagree": 0}, "on_each_pair's_order": {"agree": 1, "disagree": 0}, "mean_difference": -71.5, "mean_absolute_difference_as_percent_of_the_mean_size": 3.7, "mean_absolute_difference_in_changes_between_members_as_percent_of_their_mean_size": 12.4}, "RPBE against r²SCAN": {"on_each_member's_sign": {"agree": 2, "disagree": 0}, "on_each_pair's_order": {"agree": 1, "disagree": 0}, "mean_difference": -16.0, "mean_absolute_difference_as_percent_of_the_mean_size": 1.6, "mean_absolute_difference_in_changes_between_members_as_percent_of_their_mean_size": 10.0}}}]}